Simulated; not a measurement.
{"subject": "Segregation of Ni to the (20-21)[1-210] symmetric tilt boundary of Ru (hcp)", "series": ["Guests at the (20-21)[1-210] symmetric tilt boundary of Ru (hcp), in which the guest changes", "Ni at the grain boundaries of Ru (hcp), in which the boundary changes", "Ni at the (20-21)[1-210] symmetric tilt boundary of hcp metals, in which the host changes"], "method": "Plane-wave PAW r²SCAN, at a cutoff of 480 eV, with no spin–orbit coupling, zero-point energy or entropy. The periodic cell has 132 sites and one guest for every 0.72 nm² of the boundary, 8.1 Å from its images. Its size is fixed, and its second boundary, whose atoms are held, is 12.5 Å away. The learned potential PET-MAD proposed forms at the boundary from 23 starts. r²SCAN relaxed 6 of those forms, mostly the likeliest to be lowest. The perfect crystal, in a cell of 96 sites, was searched likewise. The starts had the guest both on sites and in holes, and an atom that it replaces goes to the perfect crystal. A guest beside a vacancy wasn't tried, and a large one may lie lower there. Relaxations ran to 0.015 eV/Å, looser than the program's default, on 5 k-points with a Gaussian smearing of 0.25 eV. Each energy is a single point on 33 k-points, at a smearing of 0.15 eV, with a search for lower electronic states, extrapolated to no smearing. In those the program solves a few k-points and interpolates to the rest, which isn't its default, and the search's trials take a coarser mesh. The other cells' meshes are about as dense. The other methods are such single points on r²SCAN's lowest structures, scaled to their own volume of Ru: PBEsol (360 eV, lengths × 0.9954) and RPBE (360 eV, lengths × 1.0116). Neighbours are an element's atoms up to 1.25 times as far as its nearest. A segregation energy is a form's energy less that of the guest's lowest form in the perfect crystal, so a negative one means that the boundary binds it. Whether the guest would dissolve or precipitate isn't tested.", "known_errors": "In our tests on 14 cases in metals, twice the area moved the lowest segregation energy by 0.04 eV on average (6% of the mean size, and at most 0.20 eV), and the change in the work of separation by 0.05 eV on average (5% of the mean size, and at most 0.39 eV). Harder searches on other potentials found a form over 0.05 eV lower, in the bulk or at the boundary, in none of 40 random cases, and on the faces in 1 of 40.", "lab_check": "This sort missed its lab check, of segregation energies in metals. Differences between guests' enthalpies in one metal were off by 0.43 eV, or 139% of their measured size. The median of three of our higher-energy boundaries stood for a polycrystal. Ours is the lowest site's energy at 0 K, while a measurement is made hot, and averages over many sites.", "clean_boundary": {"method": "r²SCAN", "crystal": "hcp", "disorientation_deg": 30.73, "energy_J_m2": 1.03, "excess_volume_A": 0.12, "work_of_separation_J_m2": 5.5, "roomiest_hole_radius_A": 2.03, "roomiest_hole_radius_in_the_bulk_A": 1.89, "repeat_in_coincidence_cells": 1, "found_by": "A search of 1,447 trials on interatomic potentials, ranked by the learned PET-MAD, varied the grains' slide, the boundary's number of atoms and its repeat, at the crystal's composition. r²SCAN relaxed the lowest candidates, and this is the lowest of those that ended soundly, or the simplest that ties with it."}, "in_the_perfect_crystal": [{"form": "in place of Ru", "r²SCAN": {"site_without_the_guest": {"neighbours": "12 Ru at a mean 2.67 Å", "Voronoi_volume_A3": 13.5}, "guest_to_neighbours_A": {"Ru": [2.63, 2.63, 2.63, 2.63, 2.63, 2.63, 2.69, 2.69, 2.69, 2.69, 2.69, 2.7]}, "guest_Voronoi_volume_A3": 13.3, "largest_move_of_the_host_A": 0.02, "guest_Bader_charge_e": 0.01, "guest_Hirshfeld_moment_muB": 0.0}, "PBEsol": {"guest_Hirshfeld_moment_muB": 0.0}, "RPBE": {"guest_Hirshfeld_moment_muB": 0.0}}], "at_the_boundary": [{"form": "in place of Ru, 1.2 Å from the plane", "such_places_per_nm2": 8.37, "r²SCAN": {"site_without_the_guest": {"neighbours": "10 Ru at a mean 2.62 Å", "Voronoi_volume_A3": 13.9}, "guest_to_neighbours_A": {"Ru": [2.37, 2.56, 2.56, 2.59, 2.59, 2.6, 2.6, 2.7, 2.7, 2.71]}, "guest_Voronoi_volume_A3": 13.4, "largest_move_of_the_host_A": 0.07, "guest_Bader_charge_e": -0.03, "guest_Hirshfeld_moment_muB": 0.0, "segregation_energy_eV": -0.41}, "PBEsol": {"guest_Hirshfeld_moment_muB": 0.0}, "RPBE": {"guest_Hirshfeld_moment_muB": 0.0}}, {"form": "in place of Ru, 1.3 Å from the plane", "such_places_per_nm2": 8.37, "r²SCAN": {"site_without_the_guest": {"neighbours": "11 Ru at a mean 2.65 Å", "Voronoi_volume_A3": 13.9}, "guest_to_neighbours_A": {"Ru": [2.62, 2.62, 2.62, 2.62, 2.63, 2.64, 2.64, 2.65, 2.65, 2.7, 2.7]}, "guest_Voronoi_volume_A3": 13.7, "largest_move_of_the_host_A": 0.03, "guest_Bader_charge_e": 0.0, "guest_Hirshfeld_moment_muB": 0.0, "segregation_energy_eV": -0.29}}, {"form": "in place of Ru, 3.4 Å from the plane (the tightest site)", "such_places_per_nm2": 8.37, "r²SCAN": {"site_without_the_guest": {"neighbours": "12 Ru at a mean 2.66 Å", "Voronoi_volume_A3": 13.3}, "guest_to_neighbours_A": {"Ru": [2.6, 2.6, 2.62, 2.64, 2.64, 2.64, 2.64, 2.65, 2.65, 2.69, 2.71, 2.71]}, "guest_Voronoi_volume_A3": 13.2, "largest_move_of_the_host_A": 0.06, "guest_Bader_charge_e": 0.01, "guest_Hirshfeld_moment_muB": 0.0, "segregation_energy_eV": -0.27}}, {"form": "in place of Ru, on the plane (the roomiest site)", "such_places_per_nm2": 4.18, "r²SCAN": {"site_without_the_guest": {"neighbours": "12 Ru at a mean 2.73 Å", "Voronoi_volume_A3": 14.7}, "guest_to_neighbours_A": {"Ru": [2.64, 2.65, 2.7, 2.7, 2.71, 2.71, 2.75, 2.75, 2.79, 2.8, 2.8, 2.8]}, "guest_Voronoi_volume_A3": 14.6, "largest_move_of_the_host_A": 0.03, "guest_Bader_charge_e": 0.04, "guest_Hirshfeld_moment_muB": 0.0, "segregation_energy_eV": -0.23}}, {"form": "in place of Ru, 2.2 Å from the plane", "such_places_per_nm2": 8.37, "r²SCAN": {"site_without_the_guest": {"neighbours": "12 Ru at a mean 2.67 Å", "Voronoi_volume_A3": 13.5}, "guest_to_neighbours_A": {"Ru": [2.61, 2.61, 2.63, 2.63, 2.63, 2.64, 2.64, 2.68, 2.68, 2.72, 2.72, 2.78]}, "guest_Voronoi_volume_A3": 13.3, "largest_move_of_the_host_A": 0.04, "guest_Bader_charge_e": 0.01, "guest_Hirshfeld_moment_muB": 0.0, "segregation_energy_eV": -0.18}}, {"form": "in place of Ru, on the plane", "such_places_per_nm2": 4.18, "r²SCAN": {"site_without_the_guest": {"neighbours": "12 Ru at a mean 2.66 Å", "Voronoi_volume_A3": 13.4}, "guest_to_neighbours_A": {"Ru": [2.61, 2.61, 2.64, 2.64, 2.64, 2.64, 2.64, 2.64, 2.64, 2.64, 2.75, 2.76]}, "guest_Voronoi_volume_A3": 13.2, "largest_move_of_the_host_A": 0.05, "guest_Bader_charge_e": 0.0, "guest_Hirshfeld_moment_muB": 0.0, "segregation_energy_eV": -0.13}}], "lowest_form": {"segregation_energy_eV": {"r²SCAN": -0.41, "PBEsol": -0.43, "RPBE": -0.37}, "agreement": "The methods agree on the sign. In r²SCAN, PBEsol and RPBE the boundary binds the guest. They span 0.06 eV, or 14% of the largest."}, "cohesion": {"method": "The cell is parted at the weakest cut that was found for the clean boundary (others may be as weak) by 13 Å of vacuum, with a dipole correction, and relaxed. The change in the work of separation is the guest's energy on the faces less that in its lowest form at the boundary (Rice and Wang's measure), so a positive one strengthens it and a negative one embrittles it. This is ideal brittle parting, with no plasticity, and it matters only as far as the guest gathers there. r²SCAN relaxed 3 of the potential's forms on the faces.", "lab_check": "This sort passed its lab check, of the sign of a guest's effect on cohesion in metals. Most of those measurements are loose, and the size of the change is unchecked.", "doubts": ["Some of these results are doubtful; see the notes after them."], "with_the_guest_in_its_lowest_form_on_or_just_under_either_face": {"form": "in place of Ru, in the outermost plane of a face", "r²SCAN": {"site_without_the_guest": {"neighbours": "8 Ru at a mean 2.63 Å"}, "guest_to_neighbours_A": {"Ru": [2.54, 2.54, 2.56, 2.57, 2.57, 2.57, 2.69, 2.69]}, "largest_move_of_the_host_A": 0.04, "guest_Bader_charge_e": -0.03, "guest_Hirshfeld_moment_muB": 0.0, "change_in_work_function_eV": 0.0, "segregation_energy_eV": -0.75}, "PBEsol": {"guest_Hirshfeld_moment_muB": 0.0}, "RPBE": {"guest_Hirshfeld_moment_muB": 0.0}, "change_in_work_of_separation_eV_per_guest": {"r²SCAN": -0.35, "PBEsol": -0.36, "RPBE": -0.36}, "at_this_coverage": {"r²SCAN": {"J_m2": -0.08, "percent_of_the_clean_work": -1.4}}, "agreement": "The methods agree on the sign. In r²SCAN, PBEsol and RPBE it lowers the work of separation of the boundary. They span 0.01 eV, or 3% of the largest."}, "with_the_guest_left_where_that_cut_finds_it": "the same form", "notes_on_the_results": {"doubts": ["In r²SCAN, on the faces, the cell without the guest is magnetic, which may be an artefact."]}}, "structure": {"about": "The lowest form at the boundary, relaxed in r²SCAN, in Å, from the guest outwards. The boundary is normal to z.", "cell": [[8.112, 0.0, 0.0], [-4.056, 8.84, 0.0], [0.0, 0.0, 25.071]], "atoms": "Ni 0.00 0.00 0.00; Ru 0.00 -0.03 2.37; Ru 1.35 1.87 -1.10; Ru -1.35 1.87 -1.10; Ru -1.35 -0.60 -2.12; Ru 1.35 -0.60 -2.13; Ru 1.33 -2.23 -0.05; Ru -1.34 -2.23 -0.05; Ru -2.69 0.00 0.08; Ru 2.69 0.00 0.08; Ru 0.00 2.42 1.23; Ru 0.00 1.25 -3.40; Ru -2.72 -0.02 2.43; Ru 2.72 -0.02 2.43; Ru 0.00 -2.88 -2.26; Ru 1.35 -2.26 2.59; Ru -1.36 -2.26 2.59; Ru 2.70 2.45 1.25; Ru -2.71 2.45 1.25; Ru 0.00 4.11 -0.94; Ru 1.34 1.84 3.60; Ru -1.34 1.84 3.60; Ru 0.00 -4.13 1.26; Ru 2.70 1.25 -3.40; Ru -2.71 1.25 -3.40; Ru 0.00 -1.24 -4.36; Ru 2.70 -2.88 -2.25; Ru -2.70 -2.88 -2.25; Ru -4.06 1.87 -1.11; Ru 4.06 -0.60 -2.12; Ru 4.05 -2.24 -0.06; Ru 1.35 -0.62 4.62; Ru -1.35 -0.62 4.62; Ru -1.35 3.50 -3.22; Ru 1.35 3.50 -3.22; Ru -2.70 4.11 -0.95; Ru 2.70 -4.12 1.26; Ru -2.70 -1.24 -4.34; Ru 2.70 -1.24 -4.34; Ru 4.05 -2.26 2.59; Ru 0.00 4.09 3.45; Ru 0.00 -2.90 4.77; Ru -4.06 1.84 3.62; Ru 1.35 0.62 -5.66; Ru -1.35 0.62 -5.66; Ru 1.35 -3.50 -4.54; Ru -1.35 -3.50 -4.54; Ru -2.70 4.08 3.46; Ru 0.00 1.23 5.91; Ru 0.00 2.88 -5.47; Ru 4.06 -0.62 4.65; Ru 2.70 -2.90 4.77; Ru -2.71 -2.90 4.77; Ru -4.05 3.49 -3.22; Ru 2.70 1.23 5.91; Ru -2.70 1.23 5.91; Ru -2.70 2.88 -5.47; Ru 2.71 2.88 -5.47; Ru 1.35 3.48 5.73; Ru -1.35 3.48 5.73; Ru -5.41 4.11 -0.95; Ru 5.41 -4.12 1.26; Ru 0.00 -1.26 6.87; Ru -4.06 0.62 -5.66; Ru -1.35 -1.87 -6.61; Ru 1.36 -1.87 -6.61; Ru 4.05 -3.50 -4.54; Ru -2.70 -1.25 6.87; Ru 2.70 -1.25 6.87; Ru -5.41 4.08 3.46; Ru -4.06 3.48 5.74; Ru 0.00 -0.02 -7.89; Ru 0.00 -4.12 -6.79; Ru 4.06 -1.87 -6.62; Ru 1.35 -3.51 7.06; Ru -1.35 -3.51 7.06; Ru -1.35 2.26 -7.76; Ru 1.35 2.26 -7.76; Ru 1.35 0.61 8.17; Ru -1.35 0.61 8.17; Ru -2.70 -0.02 -7.89; Ru 2.70 -0.02 -7.89; Ru 2.70 -4.12 -6.79; Ru 0.00 2.87 7.98; Ru 4.05 -3.52 7.06; Ru -2.70 2.87 7.98; Ru 2.70 2.87 7.98; Ru -4.06 2.26 -7.76; Ru -4.06 0.61 8.17; Ru 0.00 -2.49 -8.91; Ru -1.35 -1.88 9.13; Ru 1.35 -1.88 9.13; Ru 5.41 -4.12 -6.79; Ru -2.70 -2.48 -8.91; Ru 2.71 -2.48 -8.91; Ru 0.00 4.11 -9.07; Ru 0.00 1.62 -9.95; Ru 4.06 -1.88 9.13; Ru 0.00 -4.13 9.31; Ru -1.35 -0.62 -10.10; Ru 1.35 -0.62 -10.10; Ru -2.71 4.11 -9.07; Ru 0.00 -0.02 10.40; Ru -2.70 1.62 -9.95; Ru 2.71 1.62 -9.95; Ru 2.70 -4.13 9.31; Ru 1.35 2.26 10.27; Ru -1.35 2.26 10.27; Ru -2.70 -0.02 10.40; Ru 2.70 -0.02 10.40; Ru 4.06 -0.62 -10.10; Ru -4.06 2.25 10.27; Ru -5.41 4.11 -9.07; Ru 5.41 -4.13 9.31; Ru 0.00 -2.49 11.42; Ru -1.35 -3.09 -11.28; Ru 1.35 -3.09 -11.28; Ru -1.35 3.49 -11.28; Ru 1.35 3.49 -11.28; Ru -2.70 -2.49 11.42; Ru 2.70 -2.49 11.42; Ru 0.00 4.11 11.58; Ru 4.06 -3.09 -11.28; Ru -4.05 3.49 -11.28; Ru -1.35 -0.62 -12.45; Ru 1.35 -0.62 -12.45; Ru 0.00 1.62 12.46; Ru -2.71 4.11 11.58; Ru -2.70 1.62 12.46; Ru 2.71 1.62 12.46; Ru 4.06 -0.62 -12.45; Ru -5.41 4.11 11.58"}, "run_times": ["relaxations with the learned potential PET-MAD, which propose the guest's sites, 3 runs (96 to 132 atoms): 103 to 212 s each on 16 vCPUs (AMD EPYC).", "r²SCAN relaxation, 5 runs (96 to 132 atoms): 82 to 1,043 s each on 8 vCPUs (AMD EPYC, Intel Xeon).", "r²SCAN single point, with a search for lower electronic states, in the DFT code (96 atoms): 746 s on 8 vCPUs (AMD EPYC).", "r²SCAN single point, with a search for lower electronic states, in the DFT code, 4 runs (96 to 132 atoms): 28 to 312 s each on one H100.", "PBEsol stresses of the perfect crystal, for its lattice, in the DFT code (2 atoms): 13 s on 16 vCPUs (AMD EPYC).", "PBEsol single point, with a search for lower electronic states, in the DFT code, 2 runs (96 atoms): 368 to 406 s each on 8 vCPUs (AMD EPYC).", "RPBE stresses of the perfect crystal, for its lattice, in the DFT code (2 atoms): 13 s on 16 vCPUs (AMD EPYC).", "RPBE single point, with a search for lower electronic states, in the DFT code, 2 runs (96 atoms): 480 to 486 s each on 8 vCPUs (AMD EPYC).", "r²SCAN relaxation, 10 runs (132 atoms): 462 to 3,070 s each on 16 vCPUs (AMD EPYC, AMD EPYC 9755, Intel Xeon).", "r²SCAN single point, with a search for lower electronic states, in the DFT code (132 atoms): 908 s on 16 vCPUs (Intel Xeon).", "r²SCAN single point, with a search for lower electronic states, in the DFT code, 6 runs (132 atoms): 331 to 640 s each on 32 vCPUs (AMD EPYC).", "PBEsol single point, with a search for lower electronic states, in the DFT code, 2 runs (132 atoms): 492 to 635 s each on 16 vCPUs (AMD EPYC 9755, Intel Xeon).", "RPBE single point, with a search for lower electronic states, in the DFT code, 2 runs (132 atoms): 684 to 826 s each on 16 vCPUs (Intel Xeon).", "r²SCAN relaxation (132 atoms): 22 s on one H100.", "r²SCAN single point, with a search for lower electronic states, in the DFT code, in which at least one calculation stopped for want of memory (132 atoms): 4,671 s on 16 vCPUs (AMD EPYC).", "PBEsol single point, with a search for lower electronic states, in the DFT code, 2 runs (132 atoms): 30 to 33 s each on one H100.", "RPBE single point, with a search for lower electronic states, in the DFT code, 2 runs (132 atoms): 39 to 40 s each on one H100."]}